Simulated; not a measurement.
{"formula": "MnTi3S6", "space_group": "P-31c", "property": "band gap", "method": {"name": "HSE06, without phonons or spin–orbit coupling", "program": "dft", "known_error": "In our tests on 44 magnetic insulators of 3d metals, HSE06 missed the measured gap, mostly an edge of absorption, by 0.7 eV on average, and was usually too wide."}, "notes": ["The least direct gap is taken within one spin.", "HSE06's band edges were sought on its k-mesh, at points where the ground state's bands lie at or near their edges, and where its own levels pointed to a narrower gap. So a place that symmetry doesn't fix is usually taken from those bands, and is only rough.", "HSE06 can hold up moments and open a false gap in a compound that is really a metal, as many with one d electron or a mixed valence are.", "Coordinates of k are in the reciprocal axes of the conventional cell.", "The remaining notes are on the crystal's structure and ground state.", "Without a U, r²SCAN can turn an insulating sulfide or selenide with moments into a metal, as r²SCAN did GaV₄S₈ in our tests, though most such metals had no gap in HSE06 either.", "r²SCAN can give a metal moments that are too large, or that the real one lacks, and can choose the wrong order."], "values": {"band_gap_eV": 0.21, "gap_type": "indirect", "valence_top_at": "M", "conduction_bottom_at": "near k = (0.33, 0.33, 0.17)", "least_direct_gap_eV": 0.58, "least_direct_gap_at": "M"}, "structure": {"cell": {"a": 5.952, "c": 11.935}, "sites": [["Mn", "2c", "1/3", "2/3", 0.25], ["Ti", "2b", 0, 0, 0], ["Ti", "4f", "1/3", "2/3", 0.5048], ["S", "12i", 0.0026, 0.3335, 0.1203]], "relaxed_in": "r²SCAN", "starting_structure": "a guess, made by putting other elements into another crystal's structure, and relaxing or resizing it with learned potentials"}, "ground_state": {"method": "r²SCAN", "program": "dft", "energy_above_hull_meV_per_atom": 0, "band_gap_eV": 0.0, "magnetic_order": "ferrimagnetic"}, "notes_on_the_results": {"notes": ["Both edges belong to the minority spin."]}, "run_times": {"this_property": ["HSE06 single point with band energies, 2 runs (20 atoms, 48 k-points, spin-polarised): 2.1 min (bands at 6 k-points) and 2.6 min (bands at 9 k-points) on 16 vCPUs (AMD EPYC).", "HSE06 single point with band energies (20 atoms, 48 k-points, bands at 9 k-points, spin-polarised): 71 s on 32 vCPUs (AMD EPYC).", "PBEsol+U single point, 2 runs (20 atoms, 12 k-points, spin-polarised): 10 to 12 s each on 4 vCPUs (AMD EPYC).", "PBEsol+U search for the lowest filling of the orbitals (20 atoms, 12 k-points, spin-polarised, light settings): 1.8 min on 4 vCPUs (AMD EPYC).", "Together these used 2.0 vCPU-hours."]}}